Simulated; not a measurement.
{"property": "ideal compressive strength", "host": "RuSi", "host_structure": "B2", "load": "compression along [1 1 1]", "series": ["Ideal strengths of B2 RuSi", "The ideal strength of B2 crystals in compression along [1 1 1]"], "definition": "The crystal is shortened along [1 1 1], which is z, with its atoms and the other five stresses relaxed. The stress and strain along z count as positive in compression. The x axis is along [1 -1 0]. The ideal strength is the first peak of the true stress against the engineering strain, along a path that keeps the cell's periodicity and the symmetry that the load leaves. It is an upper bound for a crystal with no defects, and real ones usually fail far below it.", "method": "r²SCAN, PBEsol and RPBE each relaxed the crystal and followed its own path, in VASP 6.6.1 (a patched build), in a cell of 2 atoms with 6,750 k-points and Methfessel–Paxton smearing of 0.2 eV. All values are from plane waves to 600 eV and the PAW datasets Ru_sv_GW and Si. Stresses were corrected for the basis's Pulay stress. An optimiser of ours relaxed whatever the load's symmetry leaves free, until what was left should change the stress by about 1% or 0.02 GPa, though a point, even the peak, can be some 6% high where the crystal is about to give way. A fall of under 2% or 0.12 GPa isn't counted as a peak. The peak is the highest calculated point, so its strain can be off by half a step, and its stress can be about 2% low. The runs had no spin, and at the highest stress a start from parallel moments found no lower state. r²SCAN's path was tested near its highest stress, and further back if it was unstable there. The test took the phonons by finite displacements (Phonopy), at the 16 wavevectors of a supercell of 32 atoms with 216 k-points, and long waves in every direction from the elastic constants under that stress. It misses instabilities at other wavevectors, and any that has healed by that strain. Wavevectors are in the conventional cell's reciprocal vectors. A long wave's stiffness isn't given where a phonon at Γ is imaginary. There is no spin–orbit coupling, zero-point motion or temperature.", "known_errors": "Values of this sort haven't been checked against measurements. In a sample of cases, a finer k-mesh with less smearing moved most peaks by under 1%, but several metals' by up to 7%. Where a curve pauses, the mesh can also decide whether that pause counts as the first peak, and so change the value severalfold. Single points in a second code, our DFT code, on the same structures gave most peak stresses within 2%, and all over 1 GPa within 6%. A metal's first slope is less certain than its peak. ", "peak_stress_GPa": {"r2SCAN": null, "PBEsol": null, "RPBE": null}, "agreement": "Fewer than two methods gave a value.", "strain_at_the_peak_percent": {"r2SCAN": null, "PBEsol": null, "RPBE": null}, "how_the_path_ends": {"r2SCAN": "The stress hadn't clearly fallen at a strain of 30.0%, where the path was ended. Its highest was 480.6 GPa.", "PBEsol": "The stress hadn't clearly fallen at a strain of 30.0%, where the path was ended. Its highest was 494.4 GPa.", "RPBE": "The stress hadn't clearly fallen at a strain of 30.0%, where the path was ended. Its highest was 445.5 GPa."}, "earlier_instability": "In r²SCAN the path becomes unstable at about 11.5% strain and 70.3 GPa, which is 15% of its highest stress, by a soft phonon at Γ. Beyond that the crystal would leave this path. It may fail there, or turn into a less symmetric form that carries more, which wasn't followed.", "unstrained_crystal": {"space_group": "Pm-3m (221)", "conventional_cell_to_which_the_indices_refer": {"r2SCAN": {"a_ang": 2.913}, "PBEsol": {"a_ang": 2.911}, "RPBE": {"a_ang": 2.948}}, "modulus_under_this_load_from_the_elastic_constants_r2SCAN_GPa": 207, "the_same_from_a_parabola_through_the_path's_first_three_points_r2SCAN_GPa": 190, "structure_r2SCAN": {"cell_ang": [[2.06, 1.189, 1.682], [-2.06, 1.189, 1.682], [0.0, -2.379, 1.682]], "atoms_ang": ["Ru 0.000 0.000 0.000", "Si 0.000 0.000 2.523"]}}, "path_r2SCAN": {"columns": ["strain_percent", "stress_GPa", "energy_meV_per_atom", "volume_change_percent", "strain_along_x_percent", "strain_along_y_percent", "the_Ru–Si_bond_that_stretches_most_ang"], "rows": ["0.0 | 0.0 | 0.0 | 0.0 | 0.0 | 0.0 | 2.523", "0.8 | 1.66 | 0.5 | -0.2 | 0.3 | 0.3 | 2.528", "2.0 | 4.65 | 3.4 | -0.5 | 0.8 | 0.8 | 2.535", "4.0 | 11.9 | 16.1 | -1.0 | 1.6 | 1.6 | 2.547", "6.0 | 22.3 | 43.1 | -1.6 | 2.3 | 2.3 | 2.559", "8.0 | 36.3 | 90.2 | -2.4 | 3.0 | 3.0 | 2.57", "10.0 | 54.0 | 164.1 | -3.2 | 3.7 | 3.7 | 2.581", "12.0 | 75.8 | 272.0 | -4.1 | 4.4 | 4.4 | 2.591", "14.0 | 102.1 | 421.9 | -5.0 | 5.1 | 5.1 | 2.603", "16.0 | 133.1 | 623.0 | -6.0 | 5.8 | 5.8 | 2.614", "18.0 | 169.1 | 884.9 | -7.0 | 6.5 | 6.5 | 2.626", "20.0 | 210.0 | 1218.3 | -7.9 | 7.3 | 7.3 | 2.639", "22.0 | 254.2 | 1632.9 | -8.8 | 8.1 | 8.1 | 2.654", "24.0 | 301.6 | 2137.9 | -9.4 | 9.2 | 9.2 | 2.674", "26.0 | 354.4 | 2746.7 | -9.8 | 10.4 | 10.4 | 2.698", "28.0 | 413.9 | 3475.6 | -10.2 | 11.7 | 11.7 | 2.724", "30.0 | 480.6 | 4345.2 | -10.4 | 13.2 | 13.2 | 2.755"]}, "tests_of_stability_r2SCAN": {"columns": ["strain_percent", "lowest_phonon", "stiffness_of_the_softest_long_wave_GPa"], "rows": ["8.0 | 3.68 THz at q = (0, 0, 0.5) | 99.3", "10.0 | 2.76 THz at q = (0, 0.5, 0.5) | 94.4", "12.0 | 1.66i THz at Γ | –", "20.0 | 8.10i THz at Γ | –", "30.0 | 15.64i THz at Γ | –"]}, "path_PBEsol_strain_percent_and_stress_GPa": "0.0 0.03; 0.8 1.73; 2.0 4.82; 4.0 12.1; 6.0 22.6; 8.0 36.4; 10.0 53.9; 12.0 75.6; 14.0 101.7; 16.0 132.6; 18.0 168.7; 20.0 209.9; 22.0 255.2; 24.0 304.2; 26.0 359.5; 28.0 422.7; 30.0 494.4", "path_RPBE_strain_percent_and_stress_GPa": "0.0 -0.01; 0.8 1.46; 2.0 3.97; 4.0 10.0; 6.0 18.9; 8.0 31.1; 10.0 46.8; 12.0 66.3; 14.0 89.8; 16.0 117.9; 18.0 150.8; 20.0 188.6; 22.0 230.3; 24.0 275.3; 26.0 325.2; 28.0 381.7; 30.0 445.5", "at_the_highest_stress_r2SCAN": {"space_group": "R-3m (166)", "stresses_xx_yy_zz_yz_xz_xy_GPa_tension_positive": [-0.47, -0.47, -480.6, 0.0, 0.0, 0.0], "bonds_in_the_cell_with_their_lengths_unstrained_and_here_ang": ["6 Ru–Si: 2.52 to 2.76", "3 Ru–Ru: 2.91 to 2.94", "3 Si–Si: 2.91 to 2.94", "2 Ru–Si: 2.52 to 1.77"], "structure": {"cell_ang": [[2.331, 1.346, 1.177], [-2.331, 1.346, 1.177], [0.0, -2.692, 1.177]], "atoms_ang": ["Ru 0.000 0.000 0.000", "Si 0.000 0.000 1.766"]}}, "run_times": ["r²SCAN relaxation of the crystal, in VASP (2 atoms): 210 s on 16 vCPUs (AMD EPYC).", "r²SCAN relaxations along the path, in VASP (2 atoms): 428 s on 16 vCPUs (AMD EPYC).", "r²SCAN single point at the peak, and a trial of moments, in VASP (2 atoms): 93 s on 16 vCPUs (AMD EPYC).", "r²SCAN phonons and stiffness of the unstrained crystal, in VASP (32 atoms): 1,200 s on 32 vCPUs (AMD EPYC).", "r²SCAN phonons and stiffness of the strained crystal, in VASP, 5 runs (32 atoms): 2,086 to 2,413 s each on 32 vCPUs (AMD EPYC, Intel Xeon).", "PBEsol relaxation of the crystal, in VASP (2 atoms): 18 s on 16 vCPUs (AMD EPYC).", "PBEsol relaxations along the path, in VASP (2 atoms): 344 s on 16 vCPUs (Intel Xeon).", "RPBE relaxation of the crystal, in VASP (2 atoms): 32 s on 16 vCPUs (AMD EPYC).", "RPBE relaxations along the path, in VASP (2 atoms): 329 s on 16 vCPUs (AMD EPYC)."]}